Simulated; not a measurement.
{"material": "P3₁21 Te(10-10) on I4₁/amd LuPO₄(100)", "family": "junctions of semiconductors and insulators", "design": {"substrate": "LuPO4", "film": "Te", "fit": 1}, "method": "One abrupt interface between two stoichiometric slabs in vacuum, at 0 K, with the film strained to the substrate. Indices are on the axes of each space group's standard setting. Each crystal was relaxed beforehand in r²SCAN+rVV10 in VASP. The learned potential PET-MAD ranked its faces and endings, and with D3 chose the arrangement, and but for magnetic metals and some other magnets set the film's thinning and inner displacements and each slab's far face, which DFT holds as they are. r²SCAN+rVV10 in our DFT code (PAW, 480 eV, dipole correction) relaxed up to 6 Å on each side of the interface, and the same atoms of each slab alone, for up to three pairs of endings. The values are those of the pair with the highest work of separation less the cost of its two cuts, which is the potential's less what the bare slabs gain in DFT. Band edges are those of the unstrained bulk crystals in HSE06, plus any spin–orbit shift from r²SCAN in VASP, lined up by the atoms' potentials in each slab's middle, and followed to the interface along any field there.", "check_against_measurements": {"summary": "The valence offsets were compared with published measurements on 103 pairs, whatever face was measured, and the conduction offsets on 40, many of them derived from measured gaps. They were 0.91 and 0.93 eV off (root mean square). Half of the valence offsets were within 0.38 eV, but 19 missed by over 1 eV, and the worst by 3.9 eV. Sorted afterwards, those with a face that is said to be made neutral by a partly filled plane, or with a warning of a field, did no better than predicting no change, and those with a gap of over 6 eV were about 1.2 eV off. The work and the dipole are unchecked. About a fifth of the library was added after this comparison: most of its magnets, ordered alloys and semimetals, every crystal of over 24 atoms, and those with Pr, Nd or a noble gas.", "properties": {"valence offset": {"bar": "missed, with a mean error in a change of 0.92 eV, against a bar of 0.35 and 1.76 for predicting no change", "least_change_taken_as_resolved": "0.95 eV"}, "conduction offset": {"bar": "missed, with a mean error in a change of 0.70 eV, against a bar of 0.35 and 1.42 for predicting no change", "least_change_taken_as_resolved": "0.95 eV"}}}, "known_limit": "Where our DFT code holds a lanthanide's 4f shell in the core, it uses pslibrary's PAW files with an added f projector. That projector was set by agreement with VASP, so a repeat in VASP isn't wholly independent.", "warnings": ["The 4f electrons of Lu are held in the core, as for a trivalent atom, by pslibrary's PAW files with an added f projector that was set by agreement with VASP.", "Nothing tests how far the two crystals would react in time, or whether this interface could be grown. Other faces, endings or oxygen contents can give very different values."], "substrate": {"formula": "LuPO4", "space_group": "I4_1/amd", "lattice_lengths_A": [6.708, 6.708, 5.913], "face": "(100)", "cells_in_the_ending": 1, "outer_planes_before_relaxing": "O₂, Lu₂P₂O₄ at 1.2 Å, O₂ at 2.4 Å", "on_the_relaxed_bare_face": "each element's outermost atom lies at a depth of 0.0 Å for O, 1.1 Å for P and 1.2 Å for Lu", "hse06_gap_eV": 8.29, "r2scan_rvv10_gap_without_spin_orbit_coupling_eV": 7.06, "spin_orbit_coupling_included": true, "bare_ionisation_energy_eV": 8.93, "bare_electron_affinity_eV": 0.64}, "film": {"formula": "Te", "space_group": "P3_121", "lattice_lengths_A": [4.467, 4.467, 5.95], "face": "(10-10)", "cells_in_the_ending": 1, "outer_planes_before_relaxing": "Te, Te at 1.0 Å, Te at 2.1 Å", "note": "The lattice lengths are the unstrained crystal's, and the bare levels the strained film's.", "hse06_gap_eV": 0.41, "r2scan_rvv10_gap_without_spin_orbit_coupling_eV": 0.34, "spin_orbit_coupling_included": true, "bare_ionisation_energy_eV": 4.69, "bare_electron_affinity_eV": 4.28}, "fit": "3 cells of Te(10-10) on 2 of LuPO₄(100), with [0001] along [001], in 79.3 Å² and 198 atoms; the film is strained by +0.1% and −0.6% in the plane and +0.7% along its normal", "values": {"valence_offset_eV": 3.38, "conduction_offset_eV": -4.5, "work_of_separation_J_per_m2": 0.38, "shortest_distance_across_A": 3.29, "interface_dipole_eV": -0.86, "alignment": "straddling (type I), with the lower conduction edge in Te and the higher valence edge in Te"}, "standard_errors": {}, "definitions": {"valence_offset_eV": "The film's valence edge less the substrate's.", "conduction_offset_eV": "The film's conduction edge less the substrate's.", "work_of_separation_J_per_m2": "The energy to part the interface into two relaxed slabs, with the film still strained.", "shortest_distance_across_A": "The shortest distance between an atom of the substrate and one of the film.", "interface_dipole_eV": "How far joining raises the film's levels against the substrate's, from where a common vacuum level puts them."}, "search": ["the learned potential PET-MAD, with D3's dispersion, relaxed 32 placings, and has a work of separation of 0.36 J/m² for this one", "LuPO₄ ends, before relaxing and in one cell of its face, in O₂, Lu₂P₂O₄ at 1.2 Å, O₂ at 2.4 Å", "Te ends, before relaxing and in one cell of its face, in Te, Te at 1.0 Å, Te at 2.1 Å", "Te is chiral, and the search may have laid it in either hand"], "other_endings": [], "bonding": "shortest distance across 3.29 Å (Te–O, the film's atom first); contacts within 1.17 times their covalent radii and 0.7 Å of both atoms' shortest: Te–Lu 5.0 per nm² at 3.42–3.76 Å", "structure": {"cell_A": [[5.913, 0.0, 0.0], [0.0, 13.416, 0.0], [0.0, 0.0, 56.0]], "symbols": "O O Lu Lu P P O O O O O O O O Lu Lu P P O O O O O O O O Lu Lu P P O O O O O O O O Lu Lu P P O O O O O O O O Lu Lu P P O O O O O O O O Lu Lu P P O O O O O O O O Lu Lu P P O O O O O O O O Lu Lu P P O O O O O O O O Lu Lu P P O O O O O O O O Lu Lu P P O O O O O O O O Lu Lu P P O O O O O O O O Lu Lu P P O O O O O O Te Te Te Te Te Te Te Te Te Te Te Te Te Te Te Te Te Te Te Te Te Te Te Te Te Te Te Te Te Te Te Te Te Te Te Te Te Te Te Te Te Te Te Te Te Te Te Te Te Te Te Te Te Te", "substrate_atoms": 144, "positions_from_the_learned_potential_A": [[4.9, 3.35, 6.6], [5.45, 6.71, 6.6], [1.4, 6.71, 7.85], [3.04, 3.36, 7.86], [0.0, 3.35, 7.71], [4.43, 6.71, 7.71], [1.01, 2.18, 7.7], [3.42, 1.18, 7.71], [1.01, 4.53, 7.7], [3.42, 5.53, 7.7], [5.32, 6.71, 9.0], [5.03, 3.35, 9.0], [1.98, 13.41, 9.99], [2.46, 3.36, 9.99], [4.46, 3.36, 11.17], [5.89, 6.71, 11.17], [2.94, 6.71, 11.19], [1.49, 3.35, 11.19], [3.9, 5.51, 11.19], [0.53, 4.55, 11.19], [3.9, 1.2, 11.19], [0.53, 2.16, 11.19], [2.44, 3.35, 12.39], [1.99, 6.71, 12.39], [4.95, 3.35, 13.36], [5.4, 6.71, 13.36], [1.48, 6.71, 14.55], [2.96, 3.35, 14.55], [0.0, 3.35, 14.55], [4.43, 6.71, 14.55], [0.96, 2.16, 14.55], [3.47, 1.2, 14.55], [0.96, 4.55, 14.55], [3.47, 5.51, 14.55], [5.4, 6.71, 15.75], [4.95, 3.35, 15.75], [1.99, 0.0, 16.71], [2.44, 3.35, 16.71], [4.43, 3.35, 17.91], [0.0, 6.71, 17.91], [2.96, 6.71, 17.91], [1.48, 3.35, 17.91], [3.92, 5.51, 17.91], [0.52, 4.55, 17.91], [3.92, 1.2, 17.91], [0.52, 2.16, 17.91], [2.44, 3.35, 19.1], [1.99, 6.71, 19.1], [4.95, 3.35, 20.06], [5.4, 6.71, 20.06], [1.5, 6.71, 21.29], [2.94, 3.36, 21.27], [5.9, 3.36, 21.27], [4.46, 6.71, 21.28], [0.94, 2.16, 21.28], [3.49, 1.2, 21.28], [0.95, 4.55, 21.26], [3.49, 5.52, 21.28], [5.42, 6.7, 22.48], [4.94, 3.37, 22.46], [2.05, 13.38, 23.42], [2.38, 3.39, 23.43], [4.37, 3.35, 24.59], [0.07, 0.0, 24.61], [2.95, 13.41, 24.69], [1.48, 3.34, 24.7], [3.96, 5.52, 24.73], [0.48, 4.52, 24.75], [3.95, 1.18, 24.65], [0.47, 2.17, 24.64], [2.47, 3.29, 25.84], [1.99, 6.7, 25.9], [4.9, 10.06, 6.6], [5.45, 0.0, 6.6], [1.4, 0.0, 7.85], [3.04, 10.06, 7.86], [0.0, 10.06, 7.71], [4.43, 13.42, 7.71], [1.01, 8.88, 7.7], [3.42, 7.88, 7.71], [1.01, 11.24, 7.7], [3.42, 12.24, 7.7], [5.32, 13.42, 9.0], [5.03, 10.06, 9.0], [1.98, 6.71, 9.99], [2.46, 10.06, 9.99], [4.46, 10.06, 11.17], [5.89, 0.0, 11.17], [2.94, 13.42, 11.19], [1.49, 10.06, 11.19], [3.9, 12.22, 11.19], [0.53, 11.26, 11.19], [3.9, 7.91, 11.19], [0.53, 8.87, 11.19], [2.44, 10.06, 12.39], [1.99, 13.42, 12.39], [4.95, 10.06, 13.36], [5.4, 13.42, 13.36], [1.48, 13.42, 14.55], [2.96, 10.06, 14.55], [0.0, 10.06, 14.55], [4.43, 13.42, 14.55], [0.96, 8.87, 14.55], [3.47, 7.9, 14.55], [0.96, 11.26, 14.55], [3.47, 12.22, 14.55], [5.4, 13.42, 15.75], [4.95, 10.06, 15.75], [1.99, 6.71, 16.71], [2.44, 10.06, 16.71], [4.43, 10.06, 17.91], [0.0, 13.42, 17.91], [2.96, 13.42, 17.91], [1.48, 10.06, 17.91], [3.92, 12.22, 17.91], [0.52, 11.26, 17.91], [3.92, 7.9, 17.91], [0.52, 8.87, 17.91], [2.44, 10.06, 19.1], [1.99, 13.42, 19.1], [4.95, 10.06, 20.06], [5.4, 13.42, 20.06], [1.49, 13.42, 21.27], [2.94, 10.06, 21.29], [5.9, 10.06, 21.27], [4.45, 13.41, 21.27], [0.95, 8.86, 21.27], [3.49, 7.9, 21.29], [0.95, 11.26, 21.27], [3.49, 12.22, 21.26], [5.41, 13.41, 22.47], [4.94, 10.06, 22.47], [2.05, 6.71, 23.48], [2.4, 10.05, 23.46], [4.39, 10.06, 24.63], [0.08, 6.7, 24.66], [2.96, 6.71, 24.74], [1.48, 10.07, 24.72], [3.97, 12.24, 24.73], [0.48, 11.25, 24.69], [3.97, 7.88, 24.75], [0.49, 8.88, 24.74], [2.47, 10.1, 25.87], [1.96, 0.02, 25.83], [0.93, 8.47, 49.4], [2.94, 6.79, 48.48], [4.9, 8.54, 47.36], [1.04, 6.31, 45.46], [3.03, 9.02, 44.44], [5.01, 6.32, 43.41], [1.07, 8.55, 41.58], [3.03, 6.78, 40.55], [5.01, 8.56, 39.51], [1.07, 6.31, 37.68], [3.03, 9.02, 36.65], [5.01, 6.32, 35.62], [1.07, 8.55, 33.79], [3.03, 6.78, 32.76], [5.03, 8.53, 31.71], [1.21, 6.28, 29.95], [3.05, 8.86, 28.91], [5.1, 6.37, 27.95], [0.93, 12.94, 49.4], [2.94, 11.26, 48.48], [4.9, 13.01, 47.36], [1.04, 10.78, 45.46], [3.03, 0.08, 44.44], [5.01, 10.79, 43.41], [1.07, 13.02, 41.58], [3.03, 11.26, 40.55], [5.01, 13.03, 39.51], [1.07, 10.79, 37.68], [3.03, 0.08, 36.65], [5.01, 10.79, 35.62], [1.07, 13.02, 33.79], [3.03, 11.26, 32.76], [5.02, 13.03, 31.72], [1.13, 10.69, 29.89], [3.12, 13.33, 28.89], [4.99, 10.63, 27.94], [0.93, 4.0, 49.4], [2.94, 2.32, 48.48], [4.9, 4.07, 47.36], [1.04, 1.84, 45.46], [3.03, 4.55, 44.44], [5.01, 1.85, 43.41], [1.07, 4.08, 41.58], [3.03, 2.31, 40.55], [5.01, 4.09, 39.51], [1.07, 1.84, 37.68], [3.03, 4.55, 36.65], [5.01, 1.85, 35.62], [1.07, 4.08, 33.79], [3.03, 2.31, 32.76], [5.01, 4.07, 31.73], [1.2, 1.79, 29.76], [3.12, 4.58, 28.79], [5.15, 1.48, 27.76]], "relaxed_positions_A": [[4.9, 3.35, 6.6], [5.45, 6.71, 6.6], [1.4, 6.71, 7.85], [3.04, 3.36, 7.86], [0.0, 3.35, 7.71], [4.43, 6.71, 7.71], [1.01, 2.18, 7.7], [3.42, 1.18, 7.71], [1.01, 4.53, 7.7], [3.42, 5.53, 7.7], [5.32, 6.71, 9.0], [5.03, 3.35, 9.0], [1.98, 13.41, 9.99], [2.46, 3.36, 9.99], [4.46, 3.36, 11.17], [5.89, 6.71, 11.17], [2.94, 6.71, 11.19], [1.49, 3.35, 11.19], [3.9, 5.51, 11.19], [0.53, 4.55, 11.19], [3.9, 1.2, 11.19], [0.53, 2.16, 11.19], [2.44, 3.35, 12.39], [1.99, 6.71, 12.39], [4.95, 3.35, 13.36], [5.4, 6.71, 13.36], [1.48, 6.71, 14.55], [2.96, 3.35, 14.55], [0.0, 3.35, 14.55], [4.43, 6.71, 14.55], [0.96, 2.16, 14.55], [3.47, 1.2, 14.55], [0.96, 4.55, 14.55], [3.47, 5.51, 14.55], [5.4, 6.71, 15.75], [4.95, 3.35, 15.75], [1.99, 0.0, 16.71], [2.44, 3.35, 16.71], [4.43, 3.35, 17.91], [0.0, 6.71, 17.91], [2.96, 6.71, 17.91], [1.48, 3.35, 17.91], [3.92, 5.51, 17.91], [0.52, 4.55, 17.91], [3.92, 1.2, 17.91], [0.52, 2.16, 17.91], [2.44, 3.35, 19.1], [1.99, 6.71, 19.1], [4.95, 3.35, 20.06], [5.4, 6.71, 20.06], [1.5, 6.71, 21.28], [2.94, 3.36, 21.26], [5.91, 3.36, 21.26], [4.45, 6.71, 21.27], [0.96, 2.16, 21.27], [3.48, 1.2, 21.27], [0.96, 4.55, 21.26], [3.48, 5.51, 21.27], [5.42, 6.71, 22.47], [4.93, 3.36, 22.45], [2.05, 13.39, 23.4], [2.39, 3.38, 23.4], [4.36, 3.35, 24.56], [0.07, 0.0, 24.58], [2.96, 13.41, 24.67], [1.48, 3.35, 24.67], [3.97, 5.52, 24.68], [0.47, 4.53, 24.7], [3.96, 1.18, 24.64], [0.46, 2.17, 24.63], [2.48, 3.31, 25.8], [1.97, 6.7, 25.84], [4.9, 10.06, 6.6], [5.45, 0.0, 6.6], [1.4, 0.0, 7.85], [3.04, 10.06, 7.86], [0.0, 10.06, 7.71], [4.43, 13.42, 7.71], [1.01, 8.88, 7.7], [3.42, 7.88, 7.71], [1.01, 11.24, 7.7], [3.42, 12.24, 7.7], [5.32, 13.42, 9.0], [5.03, 10.06, 9.0], [1.98, 6.71, 9.99], [2.46, 10.06, 9.99], [4.46, 10.06, 11.17], [5.89, 0.0, 11.17], [2.94, 13.42, 11.19], [1.49, 10.06, 11.19], [3.9, 12.22, 11.19], [0.53, 11.26, 11.19], [3.9, 7.91, 11.19], [0.53, 8.87, 11.19], [2.44, 10.06, 12.39], [1.99, 13.42, 12.39], [4.95, 10.06, 13.36], [5.4, 13.42, 13.36], [1.48, 13.42, 14.55], [2.96, 10.06, 14.55], [0.0, 10.06, 14.55], [4.43, 13.42, 14.55], [0.96, 8.87, 14.55], [3.47, 7.9, 14.55], [0.96, 11.26, 14.55], [3.47, 12.22, 14.55], [5.4, 13.42, 15.75], [4.95, 10.06, 15.75], [1.99, 6.71, 16.71], [2.44, 10.06, 16.71], [4.43, 10.06, 17.91], [0.0, 13.42, 17.91], [2.96, 13.42, 17.91], [1.48, 10.06, 17.91], [3.92, 12.22, 17.91], [0.52, 11.26, 17.91], [3.92, 7.9, 17.91], [0.52, 8.87, 17.91], [2.44, 10.06, 19.1], [1.99, 13.42, 19.1], [4.95, 10.06, 20.06], [5.4, 13.42, 20.06], [1.49, 13.41, 21.26], [2.94, 10.06, 21.27], [5.91, 10.06, 21.27], [4.44, 13.41, 21.27], [0.96, 8.86, 21.26], [3.48, 7.91, 21.27], [0.96, 11.26, 21.27], [3.48, 12.22, 21.26], [5.42, 13.41, 22.46], [4.93, 10.06, 22.46], [2.05, 6.72, 23.44], [2.4, 10.05, 23.42], [4.38, 10.06, 24.59], [0.08, 6.7, 24.61], [2.97, 6.71, 24.7], [1.48, 10.07, 24.68], [3.98, 12.24, 24.7], [0.47, 11.25, 24.66], [3.98, 7.88, 24.71], [0.47, 8.88, 24.7], [2.48, 10.09, 25.82], [1.95, 0.01, 25.79], [0.94, 8.44, 49.34], [2.94, 6.76, 48.42], [4.91, 8.51, 47.3], [1.04, 6.28, 45.4], [3.03, 8.99, 44.38], [5.01, 6.29, 43.35], [1.07, 8.52, 41.52], [3.03, 6.75, 40.49], [5.01, 8.53, 39.45], [1.07, 6.28, 37.62], [3.03, 8.99, 36.59], [5.01, 6.29, 35.56], [1.07, 8.52, 33.73], [3.03, 6.75, 32.7], [5.01, 8.53, 31.66], [1.18, 6.27, 29.92], [3.04, 8.87, 28.89], [5.08, 6.31, 27.92], [0.94, 12.92, 49.34], [2.94, 11.23, 48.42], [4.91, 12.98, 47.3], [1.04, 10.75, 45.4], [3.03, 0.05, 44.38], [5.01, 10.76, 43.35], [1.07, 12.99, 41.52], [3.03, 11.23, 40.49], [5.01, 13.0, 39.45], [1.07, 10.76, 37.62], [3.03, 0.05, 36.59], [5.01, 10.76, 35.56], [1.07, 12.99, 33.73], [3.03, 11.23, 32.7], [5.01, 13.01, 31.67], [1.12, 10.7, 29.86], [3.09, 13.38, 28.88], [4.98, 10.66, 27.91], [0.94, 3.97, 49.34], [2.94, 2.29, 48.42], [4.91, 4.04, 47.3], [1.04, 1.81, 45.4], [3.03, 4.52, 44.38], [5.01, 1.82, 43.35], [1.07, 4.05, 41.52], [3.03, 2.28, 40.49], [5.01, 4.06, 39.45], [1.07, 1.81, 37.62], [3.03, 4.52, 36.59], [5.01, 1.82, 35.56], [1.07, 4.05, 33.73], [3.03, 2.28, 32.7], [5.01, 4.06, 31.67], [1.17, 1.81, 29.81], [3.09, 4.53, 28.81], [5.13, 1.56, 27.77]], "largest_force_eV_per_A": 0.078}, "run_times": ["structure search with the learned potential PET-MAD and D3 (198 atoms): 498 s on 16 vCPUs (AMD EPYC).", "r²SCAN+rVV10 potentials and edges of a bulk crystal in our DFT code (12 atoms): 5 s on 16 vCPUs (AMD EPYC).", "HSE06 band edges of a bulk crystal in our DFT code (12 atoms): 121 s on 16 vCPUs (Intel Xeon).", "r²SCAN+rVV10 potentials and edges of a bulk crystal in our DFT code (3 atoms): 4 s on 16 vCPUs (AMD EPYC).", "HSE06 band edges of a bulk crystal in our DFT code (3 atoms): 7 s on 16 vCPUs (AMD EPYC).", "r²SCAN+rVV10 relaxation of a slab in our DFT code, 2 runs (144 to 198 atoms): 944 to 3,372 s each on 16 vCPUs (AMD EPYC).", "r²SCAN+rVV10 single point of a slab in our DFT code, 2 runs (144 to 198 atoms): 461 to 1,170 s each on 16 vCPUs (AMD EPYC, Intel Xeon).", "r²SCAN+rVV10 relaxation of a slab in our DFT code (54 atoms): 211 s on 16 vCPUs (Intel Xeon).", "r²SCAN+rVV10 single point of a slab in our DFT code (54 atoms): 49 s on 16 vCPUs (AMD EPYC)."]}